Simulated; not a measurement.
{"series": "Solutes and the host's own atoms diffusing along the (11-21)[1-100] symmetric tilt boundary of Ru (hcp)", "what_changes": "the moving element", "about": "These values are gathered from the members' own records, and the series may have further members that aren't given here. A pair of members is compared in the methods that have both. The methods disagree on it if two put it in opposite orders, each by more than any stated margin, and it's otherwise too close to tell if one is within that margin. Signs are counted likewise. A percentage is null where the mean size is within the margin. Agreement between methods doesn't show that they're right.", "quantities": [{"quantity": "activation energy in the easiest direction, in eV", "methods_and_checks": [{"for": ["H", "Li", "Be", "B", "C", "N", "O", "F", "Na", "Mg", "Al", "Si", "P", "S", "Cl", "Ar", "Ca", "Sc", "Ti", "V", "Ni", "Cu", "Zn", "Ga", "Ge", "As", "Se", "Br", "Y", "Zr", "Nb", "Mo", "Ru's own atoms", "Rh", "Pd", "Ag", "In", "Sn", "Sb", "Te", "Hf", "Ta", "W", "Re", "Ir", "Pt", "Pb"], "about": "r²SCAN forms and saddles in the DFT code, from a learned potential's search, with the other methods as single points on those structures, scaled to their own lattices. They're at 0 K, with one defect in a small periodic cell. Each activation energy counts from the lowest state in its own cell, so a boundary that binds the mover can have a higher one than the crystal and still carry more. H, B, C, N and O were made to travel only as interstitials. This sort missed its lab check, of activation energies in metals. Differences between guests in one metal were off by 0.41 eV, or 148% of their measured size. Differences between metals' self-diffusion were off by 0.50 eV, or 54% of their measured size. Most guests' measurements are of the triple product, which includes segregation, and were compared with the route's top over the guest in the perfect crystal. The median of three of our higher-energy boundaries stood for a polycrystal. Each was taken in its easiest direction, though a real polycrystal needs the harder ones too."}, {"for": ["Cr", "Mn", "Co"], "about": "r²SCAN forms and saddles in the DFT code, from a learned potential's search, with the other methods as single points on those structures, scaled to their own lattices. They're at 0 K, with one defect in a small periodic cell. Each activation energy counts from the lowest state in its own cell, so a boundary that binds the mover can have a higher one than the crystal and still carry more. H, B, C, N and O were made to travel only as interstitials. This sort missed its lab check, of activation energies in metals. Differences between guests in one metal were off by 0.41 eV, or 148% of their measured size. Differences between metals' self-diffusion were off by 0.50 eV, or 54% of their measured size. Most guests' measurements are of the triple product, which includes segregation, and were compared with the route's top over the guest in the perfect crystal. The median of three of our higher-energy boundaries stood for a polycrystal. Each was taken in its easiest direction, though a real polycrystal needs the harder ones too."}], "members": [{"member": "H", "r²SCAN": 0.48, "RPBE": 0.46}, {"member": "Li", "r²SCAN": 3.17, "PBEsol": 3.38, "RPBE": 2.99}, {"member": "Be", "r²SCAN": 3.05, "PBEsol": 3.22, "RPBE": 2.83}, {"member": "B", "r²SCAN": 1.13, "RPBE": 1.07}, {"member": "C", "r²SCAN": 1.09, "PBEsol": 1.23, "RPBE": 1.04}, {"member": "N", "r²SCAN": 0.9, "PBEsol": 0.95, "RPBE": 0.83}, {"member": "O", "r²SCAN": 0.97, "PBEsol": 0.95, "RPBE": 0.88}, {"member": "F", "r²SCAN": 2.2, "PBEsol": 2.25, "RPBE": 2.15}, {"member": "Na", "r²SCAN": 3.21, "PBEsol": 3.46, "RPBE": 2.97}, {"member": "Mg", "r²SCAN": 3.24, "PBEsol": 3.43, "RPBE": 3.01}, {"member": "Al", "r²SCAN": 3.19, "PBEsol": 3.4, "RPBE": 2.97}, {"member": "Si", "r²SCAN": 3.07, "PBEsol": 3.27, "RPBE": 2.87}, {"member": "P", "r²SCAN": 2.96, "PBEsol": 3.2, "RPBE": 2.78}, {"member": "S", "r²SCAN": 2.89, "PBEsol": 3.1, "RPBE": 2.64}, {"member": "Cl", "r²SCAN": 2.91, "PBEsol": 3.2, "RPBE": 2.75}, {"member": "Ar", "r²SCAN": 2.78, "PBEsol": 2.96, "RPBE": 2.6}, {"member": "Ca", "r²SCAN": 3.13, "PBEsol": 3.33, "RPBE": 2.9}, {"member": "Sc", "r²SCAN": 3.24, "PBEsol": 3.47, "RPBE": 3.01}, {"member": "Ti", "r²SCAN": 3.26, "PBEsol": 3.47, "RPBE": 3.03}, {"member": "V", "r²SCAN": 3.21, "PBEsol": 3.43, "RPBE": 2.99}, {"member": "Cr", "r²SCAN": 3.19, "PBEsol": 3.42, "RPBE": 2.98}, {"member": "Mn", "r²SCAN": 3.21, "PBEsol": 3.31, "RPBE": 2.96}, {"member": "Co", "r²SCAN": 3.2, "PBEsol": 3.68, "RPBE": 3.14}, {"member": "Ni", "r²SCAN": 3.31, "PBEsol": 3.57, "RPBE": 3.1}, {"member": "Cu", "r²SCAN": 3.19, "PBEsol": 3.43, "RPBE": 2.99}, {"member": "Zn", "r²SCAN": 3.19, "PBEsol": 3.43, "RPBE": 2.99}, {"member": "Ga", "r²SCAN": 3.15, "PBEsol": 3.34, "RPBE": 2.94}, {"member": "Ge", "r²SCAN": 3.09, "PBEsol": 3.28, "RPBE": 2.88}, {"member": "As", "r²SCAN": 3.06, "PBEsol": 3.26, "RPBE": 2.86}, {"member": "Se", "r²SCAN": 2.98, "PBEsol": 3.26, "RPBE": 2.81}, {"member": "Br", "r²SCAN": 2.96, "PBEsol": 3.19, "RPBE": 2.77}, {"member": "Y", "r²SCAN": 3.12, "PBEsol": 3.32, "RPBE": 2.92}, {"member": "Zr", "r²SCAN": 3.19, "PBEsol": 3.41, "RPBE": 2.97}, {"member": "Nb", "r²SCAN": 3.22, "PBEsol": 3.43, "RPBE": 3.0}, {"member": "Mo", "r²SCAN": 3.25, "PBEsol": 3.48, "RPBE": 3.04}, {"member": "Ru's own atoms", "r²SCAN": 3.09, "PBEsol": 3.29, "RPBE": 2.88}, {"member": "Rh", "r²SCAN": 3.21, "PBEsol": 3.44, "RPBE": 3.0}, {"member": "Pd", "r²SCAN": 3.23, "PBEsol": 3.47, "RPBE": 3.01}, {"member": "Ag", "r²SCAN": 3.22, "PBEsol": 3.45, "RPBE": 2.99}, {"member": "In", "r²SCAN": 3.19, "PBEsol": 3.42, "RPBE": 2.97}, {"member": "Sn", "r²SCAN": 3.18, "PBEsol": 3.41, "RPBE": 2.97}, {"member": "Sb", "r²SCAN": 3.13, "PBEsol": 3.36, "RPBE": 2.92}, {"member": "Te", "r²SCAN": 3.08, "PBEsol": 3.29, "RPBE": 2.88}, {"member": "Hf", "r²SCAN": 3.25, "PBEsol": 3.47, "RPBE": 3.02}, {"member": "Ta", "r²SCAN": 3.27, "PBEsol": 3.47, "RPBE": 3.04}, {"member": "W", "r²SCAN": 3.27, "PBEsol": 3.5, "RPBE": 3.05}, {"member": "Re", "r²SCAN": 3.35, "PBEsol": 3.56, "RPBE": 3.16}, {"member": "Ir", "r²SCAN": 3.32, "PBEsol": 3.58, "RPBE": 3.12}, {"member": "Pt", "r²SCAN": 3.26, "PBEsol": 3.51, "RPBE": 3.05}, {"member": "Pb", "r²SCAN": 3.04, "PBEsol": 3.26, "RPBE": 2.83}]}, {"quantity": "segregation energy of the lowest state, in eV (negative where it's bound)", "methods_and_checks": [{"for": ["H", "Li", "Be", "B", "C", "N", "O", "F", "Na", "Mg", "Al", "Si", "P", "S", "Cl", "Ar", "Ca", "Sc", "Ti", "V", "Ni", "Cu", "Zn", "Ga", "Ge", "As", "Se", "Br", "Y", "Zr", "Nb", "Mo", "Rh", "Pd", "Ag", "In", "Sn", "Sb", "Te", "Hf", "Ta", "W", "Re", "Ir", "Pt", "Pb"], "about": "r²SCAN forms and saddles in the DFT code, from a learned potential's search, with the other methods as single points on those structures, scaled to their own lattices. They're at 0 K, with one defect in a small periodic cell. Each activation energy counts from the lowest state in its own cell, so a boundary that binds the mover can have a higher one than the crystal and still carry more. H, B, C, N and O were made to travel only as interstitials. This sort missed its lab check, of activation energies in metals. Differences between guests in one metal were off by 0.41 eV, or 148% of their measured size. Differences between metals' self-diffusion were off by 0.50 eV, or 54% of their measured size. Most guests' measurements are of the triple product, which includes segregation, and were compared with the route's top over the guest in the perfect crystal. The median of three of our higher-energy boundaries stood for a polycrystal. Each was taken in its easiest direction, though a real polycrystal needs the harder ones too."}, {"for": ["Cr", "Mn", "Co"], "about": "r²SCAN forms and saddles in the DFT code, from a learned potential's search, with the other methods as single points on those structures, scaled to their own lattices. They're at 0 K, with one defect in a small periodic cell. Each activation energy counts from the lowest state in its own cell, so a boundary that binds the mover can have a higher one than the crystal and still carry more. H, B, C, N and O were made to travel only as interstitials. This sort missed its lab check, of activation energies in metals. Differences between guests in one metal were off by 0.41 eV, or 148% of their measured size. Differences between metals' self-diffusion were off by 0.50 eV, or 54% of their measured size. Most guests' measurements are of the triple product, which includes segregation, and were compared with the route's top over the guest in the perfect crystal. The median of three of our higher-energy boundaries stood for a polycrystal. Each was taken in its easiest direction, though a real polycrystal needs the harder ones too."}], "members": [{"member": "H", "r²SCAN": 0.02, "PBEsol": 0.01, "RPBE": 0.01}, {"member": "Li"}, {"member": "Be"}, {"member": "B", "r²SCAN": -0.35, "PBEsol": -0.35, "RPBE": -0.32}, {"member": "C", "r²SCAN": -0.34, "PBEsol": -0.32, "RPBE": -0.3}, {"member": "N", "RPBE": -0.52}, {"member": "O"}, {"member": "F", "r²SCAN": -1.14, "PBEsol": -1.16, "RPBE": -1.06}, {"member": "Na", "PBEsol": -0.8}, {"member": "Mg"}, {"member": "Al"}, {"member": "Si", "RPBE": -0.71}, {"member": "P", "r²SCAN": -1.16, "PBEsol": -1.15, "RPBE": -1.1}, {"member": "S", "r²SCAN": -1.4, "PBEsol": -1.41, "RPBE": -1.26}, {"member": "Cl", "r²SCAN": -1.13, "PBEsol": -1.13, "RPBE": -1.0}, {"member": "Ar", "r²SCAN": -1.26, "RPBE": -1.12}, {"member": "Ca"}, {"member": "Sc", "r²SCAN": -0.58}, {"member": "Ti", "r²SCAN": -0.43, "PBEsol": -0.44, "RPBE": -0.39}, {"member": "V", "r²SCAN": -0.33, "PBEsol": -0.31, "RPBE": -0.28}, {"member": "Cr", "r²SCAN": -0.24, "PBEsol": -0.21, "RPBE": -0.19}, {"member": "Mn", "r²SCAN": -0.37, "PBEsol": -0.24, "RPBE": -0.28}, {"member": "Co", "r²SCAN": -0.39, "PBEsol": -0.25, "RPBE": -0.24}, {"member": "Ni", "r²SCAN": -0.41, "PBEsol": -0.42, "RPBE": -0.37}, {"member": "Cu"}, {"member": "Zn"}, {"member": "Ga"}, {"member": "Ge", "r²SCAN": -0.71, "PBEsol": -0.73, "RPBE": -0.66}, {"member": "As", "r²SCAN": -0.89, "PBEsol": -0.9, "RPBE": -0.83}, {"member": "Se", "r²SCAN": -1.1, "PBEsol": -1.09, "RPBE": -1.02}, {"member": "Br", "r²SCAN": -1.14, "PBEsol": -1.11, "RPBE": -1.01}, {"member": "Y", "r²SCAN": -0.76, "RPBE": -0.71}, {"member": "Zr"}, {"member": "Nb", "r²SCAN": -0.36, "PBEsol": -0.36, "RPBE": -0.32}, {"member": "Mo", "r²SCAN": -0.18, "PBEsol": -0.18, "RPBE": -0.15}, {"member": "Rh", "r²SCAN": -0.08, "PBEsol": -0.08, "RPBE": -0.07}, {"member": "Pd", "r²SCAN": -0.27, "PBEsol": -0.26, "RPBE": -0.25}, {"member": "Ag"}, {"member": "In"}, {"member": "Sn"}, {"member": "Sb"}, {"member": "Te", "r²SCAN": -0.68}, {"member": "Hf", "PBEsol": -0.52, "RPBE": -0.46}, {"member": "Ta", "r²SCAN": -0.34, "PBEsol": -0.34, "RPBE": -0.3}, {"member": "W", "r²SCAN": -0.17, "PBEsol": -0.17, "RPBE": -0.15}, {"member": "Re", "r²SCAN": -0.05, "PBEsol": -0.05, "RPBE": -0.04}, {"member": "Ir", "r²SCAN": 0.0, "PBEsol": 0.0, "RPBE": 0.0}, {"member": "Pt", "r²SCAN": -0.15, "PBEsol": -0.13, "RPBE": -0.14}, {"member": "Pb"}]}, {"quantity": "activation energy in the easiest direction less the perfect crystal's, in eV", "methods_and_checks": [{"for": ["H", "Li", "Be", "B", "C", "N", "O", "F", "Na", "Mg", "Al", "Si", "P", "S", "Cl", "Ar", "Ca", "Sc", "Ti", "V", "Ni", "Cu", "Zn", "Ga", "Ge", "As", "Se", "Br", "Y", "Zr", "Nb", "Mo", "Ru's own atoms", "Rh", "Pd", "Ag", "In", "Sn", "Sb", "Te", "Hf", "Ta", "W", "Re", "Ir", "Pt", "Pb"], "about": "r²SCAN forms and saddles in the DFT code, from a learned potential's search, with the other methods as single points on those structures, scaled to their own lattices. They're at 0 K, with one defect in a small periodic cell. Each activation energy counts from the lowest state in its own cell, so a boundary that binds the mover can have a higher one than the crystal and still carry more. H, B, C, N and O were made to travel only as interstitials. This sort missed its lab check, of activation energies in metals. Differences between guests in one metal were off by 0.41 eV, or 148% of their measured size. Differences between metals' self-diffusion were off by 0.50 eV, or 54% of their measured size. Most guests' measurements are of the triple product, which includes segregation, and were compared with the route's top over the guest in the perfect crystal. The median of three of our higher-energy boundaries stood for a polycrystal. Each was taken in its easiest direction, though a real polycrystal needs the harder ones too."}, {"for": ["Cr", "Mn", "Co"], "about": "r²SCAN forms and saddles in the DFT code, from a learned potential's search, with the other methods as single points on those structures, scaled to their own lattices. They're at 0 K, with one defect in a small periodic cell. Each activation energy counts from the lowest state in its own cell, so a boundary that binds the mover can have a higher one than the crystal and still carry more. H, B, C, N and O were made to travel only as interstitials. This sort missed its lab check, of activation energies in metals. Differences between guests in one metal were off by 0.41 eV, or 148% of their measured size. Differences between metals' self-diffusion were off by 0.50 eV, or 54% of their measured size. Most guests' measurements are of the triple product, which includes segregation, and were compared with the route's top over the guest in the perfect crystal. The median of three of our higher-energy boundaries stood for a polycrystal. Each was taken in its easiest direction, though a real polycrystal needs the harder ones too."}], "members": [{"member": "H", "r²SCAN": -0.04, "PBEsol": -0.03, "RPBE": -0.04}, {"member": "Li", "r²SCAN": -1.23, "PBEsol": -1.08, "RPBE": -1.33}, {"member": "Be", "r²SCAN": -0.44, "PBEsol": -0.4}, {"member": "B"}, {"member": "C", "r²SCAN": -0.37, "PBEsol": -0.35, "RPBE": -0.35}, {"member": "N", "r²SCAN": -0.1, "PBEsol": -0.11, "RPBE": -0.05}, {"member": "O", "r²SCAN": -0.16, "PBEsol": -0.08, "RPBE": -0.1}, {"member": "F", "r²SCAN": 0.26, "PBEsol": 0.32, "RPBE": 0.21}, {"member": "Na", "r²SCAN": -1.41, "PBEsol": -1.45, "RPBE": -1.31}, {"member": "Mg", "r²SCAN": -1.66, "PBEsol": -1.73, "RPBE": -1.53}, {"member": "Al", "r²SCAN": -1.56, "PBEsol": -1.64, "RPBE": -1.46}, {"member": "Si", "r²SCAN": -1.25, "PBEsol": -1.35, "RPBE": -1.15}, {"member": "P", "r²SCAN": -0.66, "PBEsol": -0.76, "RPBE": -0.58}, {"member": "S", "r²SCAN": -0.1, "PBEsol": -0.13, "RPBE": -0.13}, {"member": "Cl", "r²SCAN": -1.09, "PBEsol": -0.87, "RPBE": -1.07}, {"member": "Ar", "r²SCAN": -0.94, "PBEsol": -1.11, "RPBE": -0.91}, {"member": "Ca", "r²SCAN": -1.21, "PBEsol": -1.29, "RPBE": -1.12}, {"member": "Sc", "r²SCAN": -1.57, "PBEsol": -1.61, "RPBE": -1.45}, {"member": "Ti", "r²SCAN": -1.8, "PBEsol": -1.85, "RPBE": -1.69}, {"member": "V", "r²SCAN": -1.75, "PBEsol": -1.82, "RPBE": -1.65}, {"member": "Cr", "r²SCAN": -1.79, "PBEsol": -1.78, "RPBE": -1.61}, {"member": "Mn", "r²SCAN": -1.77, "PBEsol": -1.95, "RPBE": -1.68}, {"member": "Co", "r²SCAN": -1.6, "PBEsol": -1.52, "RPBE": -1.45}, {"member": "Ni", "r²SCAN": -1.51, "PBEsol": -1.54, "RPBE": -1.41}, {"member": "Cu", "r²SCAN": -1.56, "PBEsol": -1.59, "RPBE": -1.45}, {"member": "Zn", "r²SCAN": -1.52, "PBEsol": -1.55, "RPBE": -1.42}, {"member": "Ga", "r²SCAN": -1.51, "PBEsol": -1.59, "RPBE": -1.41}, {"member": "Ge", "r²SCAN": -1.36, "PBEsol": -1.46, "RPBE": -1.28}, {"member": "As", "r²SCAN": -1.11, "PBEsol": -1.22, "RPBE": -1.04}, {"member": "Se", "r²SCAN": -1.05, "PBEsol": -1.07, "RPBE": -0.97}, {"member": "Br", "PBEsol": -1.31, "RPBE": -1.14}, {"member": "Y", "PBEsol": -1.27, "RPBE": -1.1}, {"member": "Zr", "r²SCAN": -1.56, "PBEsol": -1.61, "RPBE": -1.46}, {"member": "Nb", "r²SCAN": -1.84, "PBEsol": -1.9, "RPBE": -1.72}, {"member": "Mo", "r²SCAN": -2.01, "PBEsol": -2.07, "RPBE": -1.86}, {"member": "Ru's own atoms", "r²SCAN": -2.18, "PBEsol": -2.28, "RPBE": -2.02}, {"member": "Rh", "r²SCAN": -1.95, "PBEsol": -2.02, "RPBE": -1.8}, {"member": "Pd", "r²SCAN": -1.75, "PBEsol": -1.82, "RPBE": -1.61}, {"member": "Ag", "r²SCAN": -1.58, "PBEsol": -1.66, "RPBE": -1.45}, {"member": "In", "r²SCAN": -1.58, "PBEsol": -1.63, "RPBE": -1.46}, {"member": "Sn", "r²SCAN": -1.6, "PBEsol": -1.65, "RPBE": -1.48}, {"member": "Sb", "r²SCAN": -1.61, "PBEsol": -1.65, "RPBE": -1.48}, {"member": "Te", "r²SCAN": -1.45, "PBEsol": -1.54, "RPBE": -1.34}, {"member": "Hf", "r²SCAN": -1.61, "PBEsol": -1.65, "RPBE": -1.49}, {"member": "Ta", "r²SCAN": -1.82, "PBEsol": -1.89, "RPBE": -1.7}, {"member": "W", "r²SCAN": -1.99, "PBEsol": -2.05, "RPBE": -1.85}, {"member": "Re", "r²SCAN": -1.95, "PBEsol": -2.04, "RPBE": -1.79}, {"member": "Ir", "r²SCAN": -2.07, "PBEsol": -2.12, "RPBE": -1.9}, {"member": "Pt", "r²SCAN": -1.77, "PBEsol": -1.83, "RPBE": -1.63}, {"member": "Pb", "r²SCAN": -1.54, "PBEsol": -1.6, "RPBE": -1.41}]}, {"quantity": "activation energy of that mover's dilute flux in the easiest direction less the perfect crystal's, in eV (with the segregation energy counted)", "methods_and_checks": [{"for": ["H", "Li", "Be", "B", "C", "N", "O", "F", "Na", "Mg", "Al", "Si", "P", "S", "Cl", "Ar", "Ca", "Sc", "Ti", "V", "Ni", "Cu", "Zn", "Ga", "Ge", "As", "Se", "Br", "Y", "Zr", "Nb", "Mo", "Rh", "Pd", "Ag", "In", "Sn", "Sb", "Te", "Hf", "Ta", "W", "Re", "Ir", "Pt", "Pb"], "about": "r²SCAN forms and saddles in the DFT code, from a learned potential's search, with the other methods as single points on those structures, scaled to their own lattices. They're at 0 K, with one defect in a small periodic cell. Each activation energy counts from the lowest state in its own cell, so a boundary that binds the mover can have a higher one than the crystal and still carry more. H, B, C, N and O were made to travel only as interstitials. This sort missed its lab check, of activation energies in metals. Differences between guests in one metal were off by 0.41 eV, or 148% of their measured size. Differences between metals' self-diffusion were off by 0.50 eV, or 54% of their measured size. Most guests' measurements are of the triple product, which includes segregation, and were compared with the route's top over the guest in the perfect crystal. The median of three of our higher-energy boundaries stood for a polycrystal. Each was taken in its easiest direction, though a real polycrystal needs the harder ones too."}, {"for": ["Cr", "Mn", "Co"], "about": "r²SCAN forms and saddles in the DFT code, from a learned potential's search, with the other methods as single points on those structures, scaled to their own lattices. They're at 0 K, with one defect in a small periodic cell. Each activation energy counts from the lowest state in its own cell, so a boundary that binds the mover can have a higher one than the crystal and still carry more. H, B, C, N and O were made to travel only as interstitials. This sort missed its lab check, of activation energies in metals. Differences between guests in one metal were off by 0.41 eV, or 148% of their measured size. Differences between metals' self-diffusion were off by 0.50 eV, or 54% of their measured size. Most guests' measurements are of the triple product, which includes segregation, and were compared with the route's top over the guest in the perfect crystal. The median of three of our higher-energy boundaries stood for a polycrystal. Each was taken in its easiest direction, though a real polycrystal needs the harder ones too."}], "members": [{"member": "H", "r²SCAN": -0.02, "PBEsol": -0.02, "RPBE": -0.03}, {"member": "Li", "r²SCAN": -1.95, "PBEsol": -1.82, "RPBE": -1.98}, {"member": "Be"}, {"member": "B", "r²SCAN": -0.98, "PBEsol": -0.98, "RPBE": -0.91}, {"member": "C", "PBEsol": -0.68}, {"member": "N"}, {"member": "O", "RPBE": -0.67}, {"member": "F", "r²SCAN": -0.88, "RPBE": -0.85}, {"member": "Na", "r²SCAN": -2.19, "PBEsol": -2.25, "RPBE": -2.04}, {"member": "Mg", "r²SCAN": -2.27, "PBEsol": -2.36, "RPBE": -2.08}, {"member": "Al", "r²SCAN": -2.14, "PBEsol": -2.24, "RPBE": -1.99}, {"member": "Si", "r²SCAN": -2.0, "PBEsol": -2.12, "RPBE": -1.86}, {"member": "P", "r²SCAN": -1.83, "PBEsol": -1.91, "RPBE": -1.68}, {"member": "S", "r²SCAN": -1.5, "PBEsol": -1.54, "RPBE": -1.39}, {"member": "Cl", "r²SCAN": -2.22, "PBEsol": -2.01, "RPBE": -2.08}, {"member": "Ar", "r²SCAN": -2.19, "PBEsol": -2.29, "RPBE": -2.02}, {"member": "Ca", "r²SCAN": -2.03, "PBEsol": -2.14, "RPBE": -1.89}, {"member": "Sc", "r²SCAN": -2.16, "PBEsol": -2.22, "RPBE": -2.0}, {"member": "Ti", "r²SCAN": -2.23, "PBEsol": -2.29, "RPBE": -2.08}, {"member": "V", "r²SCAN": -2.08, "PBEsol": -2.13, "RPBE": -1.93}, {"member": "Cr", "r²SCAN": -2.03, "PBEsol": -1.98, "RPBE": -1.79}, {"member": "Mn", "r²SCAN": -2.14, "PBEsol": -2.19, "RPBE": -1.96}, {"member": "Co", "r²SCAN": -1.99, "PBEsol": -1.76, "RPBE": -1.69}, {"member": "Ni", "r²SCAN": -1.91, "PBEsol": -1.96, "RPBE": -1.78}, {"member": "Cu", "r²SCAN": -2.1, "PBEsol": -2.15, "RPBE": -1.94}, {"member": "Zn", "r²SCAN": -2.12, "PBEsol": -2.18, "RPBE": -1.97}, {"member": "Ga", "r²SCAN": -2.13, "PBEsol": -2.24, "RPBE": -1.99}, {"member": "Ge", "r²SCAN": -2.08, "PBEsol": -2.19, "RPBE": -1.94}, {"member": "As", "r²SCAN": -2.0, "PBEsol": -2.12, "RPBE": -1.87}, {"member": "Se", "r²SCAN": -2.16, "PBEsol": -2.17, "RPBE": -1.98}, {"member": "Br", "r²SCAN": -2.32, "PBEsol": -2.43, "RPBE": -2.15}, {"member": "Y", "r²SCAN": -1.96, "PBEsol": -2.05, "RPBE": -1.81}, {"member": "Zr", "r²SCAN": -2.1, "PBEsol": -2.17, "RPBE": -1.96}, {"member": "Nb", "r²SCAN": -2.2, "PBEsol": -2.26, "RPBE": -2.04}, {"member": "Mo", "r²SCAN": -2.19, "PBEsol": -2.25, "RPBE": -2.01}, {"member": "Rh", "r²SCAN": -2.03, "PBEsol": -2.1, "RPBE": -1.88}, {"member": "Pd", "r²SCAN": -2.02, "PBEsol": -2.08, "RPBE": -1.86}, {"member": "Ag", "r²SCAN": -2.06, "PBEsol": -2.13, "RPBE": -1.91}, {"member": "In", "r²SCAN": -2.12, "PBEsol": -2.19, "RPBE": -1.97}, {"member": "Sn", "r²SCAN": -2.13, "PBEsol": -2.2, "RPBE": -1.98}, {"member": "Sb", "r²SCAN": -2.18, "PBEsol": -2.24, "RPBE": -2.02}, {"member": "Te", "r²SCAN": -2.13, "PBEsol": -2.23, "RPBE": -1.99}, {"member": "Hf", "r²SCAN": -2.11, "PBEsol": -2.17, "RPBE": -1.95}, {"member": "Ta", "r²SCAN": -2.16, "PBEsol": -2.23, "RPBE": -2.01}, {"member": "W", "r²SCAN": -2.17, "PBEsol": -2.23, "RPBE": -2.0}, {"member": "Re", "r²SCAN": -1.99, "PBEsol": -2.09, "RPBE": -1.83}, {"member": "Ir", "r²SCAN": -2.07, "PBEsol": -2.12, "RPBE": -1.9}, {"member": "Pt", "r²SCAN": -1.92, "PBEsol": -1.97, "RPBE": -1.76}, {"member": "Pb", "r²SCAN": -2.13, "PBEsol": -2.2, "RPBE": -1.98}]}]}